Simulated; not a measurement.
{"property": "ideal tensile strength", "host": "WC", "host_structure": "WC-type", "load": "tension along [0 0 0 1]", "series": ["Ideal strengths of WC-type WC", "The ideal strength of WC-type crystals in tension along [0 0 0 1]"], "definition": "The crystal is stretched along [0 0 0 1], which is z, with its atoms and the other five stresses relaxed. The x axis is along [2 -1 -1 0]. The ideal strength is the first peak of the true stress against the engineering strain, along a path that keeps the cell's periodicity and the symmetry that the load leaves. It is an upper bound for a crystal with no defects, and real ones usually fail far below it.", "method": "r²SCAN, PBEsol and RPBE each relaxed the crystal and followed its own path, in VASP 6.6.1 (a patched build), in a cell of 2 atoms with 9,261 k-points and Methfessel–Paxton smearing of 0.2 eV. All values are from plane waves to 600 eV and the PAW datasets W_sv_GW and C_GW_new. Stresses were corrected for the basis's Pulay stress. An optimiser of ours relaxed whatever the load's symmetry leaves free, until what was left should change the stress by about 1% or 0.02 GPa, though a point, even the peak, can be some 6% high where the crystal is about to give way. The highest point was then nudged, within that symmetry, and relaxed again more tightly. A fall of under 2% or 0.12 GPa isn't counted as a peak. The peak is the highest calculated point, so its strain can be off by half a step, and its stress can be about 2% low. The runs had no spin, and at the highest stress a start from parallel moments found no lower state. r²SCAN's path was tested near its highest stress, and further back if it was unstable there. The test took the phonons by finite displacements (Phonopy), at the 16 wavevectors of a supercell of 32 atoms with 256 k-points, and long waves in every direction from the elastic constants under that stress. It misses instabilities at other wavevectors, and any that has healed by that strain. Wavevectors are in the conventional cell's reciprocal vectors. A long wave's stiffness isn't given where a phonon at Γ is imaginary. There is no spin–orbit coupling, zero-point motion or temperature.", "known_errors": "On the cases calculated so far, the main method missed its check against published measurements, most of them taken from abstracts or at second hand: the limit in tension should be at least the strength of the best whiskers, nanowires and sheets, and was 2.4 times that at the median of 31 axes. But it was over 10% below in 5, mostly fcc metals along [1 1 0], whose measurements are themselves doubtful. Over all, the order was right in 84% of the pairs whose measurements differ by over 30%. In a sample of cases, a finer k-mesh with less smearing moved most peaks by under 1%, but several metals' by up to 7%. Where a curve pauses, the mesh can also decide whether that pause counts as the first peak, and so change the value severalfold. Single points in a second code, our DFT code, on the same structures gave most peak stresses within 2%, and all over 1 GPa within 6%. A metal's first slope is less certain than its peak. ", "peak_stress_GPa": {"r2SCAN": 111.9, "PBEsol": 109.5, "RPBE": 100.9}, "agreement": "The methods span 11 GPa, or 10% of their mean size.", "strain_at_the_peak_percent": {"r2SCAN": 27.5, "PBEsol": 30.0, "RPBE": 27.5}, "how_the_path_ends": {"r2SCAN, PBEsol and RPBE": "The stress passes through a smooth peak."}, "earlier_instability": "In r²SCAN the path becomes unstable at about 12.5% strain and 83.8 GPa, which is 75% of its highest stress, by a soft phonon at Γ. Beyond that the crystal would leave this path. It may fail there, or turn into a less symmetric form that carries more, which wasn't followed.", "peak_stress_over_modulus_under_this_load_r2SCAN": 0.12, "unstrained_crystal": {"space_group": "P-6m2 (187)", "conventional_cell_to_which_the_indices_refer": {"r2SCAN": {"a_ang": 2.912, "c_ang": 2.836, "gamma": 120.0}, "PBEsol": {"a_ang": 2.899, "c_ang": 2.828, "gamma": 120.0}, "RPBE": {"a_ang": 2.933, "c_ang": 2.857, "gamma": 120.0}}, "modulus_under_this_load_from_the_elastic_constants_r2SCAN_GPa": 936, "the_same_from_a_parabola_through_the_path's_first_three_points_r2SCAN_GPa": 936, "structure_r2SCAN": {"cell_ang": [[2.912, 0.0, 0.0], [-1.456, 2.522, 0.0], [0.0, 0.0, 2.836]], "atoms_ang": ["W 0.000 0.000 0.000", "C 0.000 1.681 1.418"]}}, "path_r2SCAN": {"columns": ["strain_percent", "stress_GPa", "energy_meV_per_atom", "volume_change_percent", "strain_along_x_percent", "strain_along_y_percent", "the_W–C_bond_that_stretches_most_ang"], "rows": ["0.0 | 0.0 | 0.0 | 0.0 | 0.0 | 0.0 | 2.199", "1.0 | 9.15 | 3.0 | 0.6 | -0.2 | -0.2 | 2.206", "2.5 | 22.1 | 18.2 | 1.6 | -0.4 | -0.4 | 2.217", "5.0 | 41.4 | 69.3 | 3.4 | -0.8 | -0.8 | 2.236", "7.5 | 57.8 | 148.5 | 5.0 | -1.1 | -1.1 | 2.255", "10.0 | 71.8 | 251.2 | 6.7 | -1.5 | -1.5 | 2.275", "12.5 | 83.7 | 373.6 | 8.5 | -1.8 | -1.8 | 2.295", "15.0 | 93.6 | 512.2 | 10.2 | -2.1 | -2.1 | 2.317", "17.5 | 101.4 | 663.8 | 12.0 | -2.4 | -2.4 | 2.339", "20.0 | 106.8 | 824.7 | 13.7 | -2.7 | -2.7 | 2.36", "22.5 | 110.0 | 991.0 | 15.1 | -3.1 | -3.1 | 2.381", "25.0 | 111.4 | 1159.3 | 16.4 | -3.5 | -3.5 | 2.402", "27.5 | 111.9 | 1327.6 | 17.7 | -3.9 | -3.9 | 2.424", "30.0 | 111.5 | 1494.6 | 19.0 | -4.3 | -4.3 | 2.446", "32.5 | 109.9 | 1658.9 | 20.4 | -4.7 | -4.7 | 2.469", "35.0 | 106.9 | 1818.0 | 21.5 | -5.1 | -5.1 | 2.491"]}, "tests_of_stability_r2SCAN": {"columns": ["strain_percent", "lowest_phonon", "stiffness_of_the_softest_long_wave_GPa"], "rows": ["10.0 | 3.14 THz at q = (0, 0, 0.25) | 195.5", "12.5 | 0.98 THz at Γ | 162.4", "15.0 | 8.39i THz at Γ | –", "22.5 | 11.97i THz at Γ | –"]}, "path_PBEsol_strain_percent_and_stress_GPa": "0.0 0.05; 1.0 8.95; 2.5 21.5; 5.0 40.2; 7.5 56.2; 10.0 69.9; 12.5 81.7; 15.0 91.4; 17.5 99.0; 20.0 104.1; 22.5 107.0; 25.0 108.6; 27.5 109.5; 30.0 109.5; 32.5 108.3; 35.0 106.0", "path_RPBE_strain_percent_and_stress_GPa": "0.0 0.0; 1.0 8.37; 2.5 20.2; 5.0 37.7; 7.5 52.6; 10.0 65.3; 12.5 76.1; 15.0 85.1; 17.5 92.0; 20.0 96.6; 22.5 99.3; 25.0 100.5; 27.5 100.9; 30.0 100.6; 32.5 99.1; 35.0 96.4", "at_the_highest_stress_r2SCAN": {"space_group": "P-6m2 (187)", "stresses_xx_yy_zz_yz_xz_xy_GPa_tension_positive": [-0.04, -0.04, 111.9, 0.0, 0.0, 0.0], "bonds_in_the_cell_with_their_lengths_unstrained_and_here_ang": ["6 W–C: 2.20 to 2.42"], "structure": {"cell_ang": [[2.798, 0.0, 0.0], [-1.399, 2.423, 0.0], [0.0, 0.0, 3.615]], "atoms_ang": ["W 0.000 0.000 0.000", "C 0.000 1.615 1.808"]}}, "run_times": ["r²SCAN relaxation of the crystal, in VASP (2 atoms): 256 s on 16 vCPUs (AMD EPYC).", "r²SCAN relaxations along the path, in VASP (2 atoms): 473 s on 16 vCPUs (AMD EPYC).", "r²SCAN single point at the peak, and a trial of moments, in VASP (2 atoms): 103 s on 16 vCPUs (Intel Xeon).", "r²SCAN phonons and stiffness of the unstrained crystal, in VASP (32 atoms): 1,684 s on 32 vCPUs (Intel Xeon).", "r²SCAN phonons and stiffness of the strained crystal, in VASP, 4 runs (32 atoms): 4,095 to 6,007 s each on 32 vCPUs (AMD EPYC, Intel Xeon).", "PBEsol relaxation of the crystal, in VASP (2 atoms): 64 s on 16 vCPUs (AMD EPYC).", "PBEsol relaxations along the path, in VASP (2 atoms): 252 s on 16 vCPUs (Intel Xeon).", "RPBE relaxation of the crystal, in VASP (2 atoms): 47 s on 16 vCPUs (AMD EPYC).", "RPBE relaxations along the path, in VASP (2 atoms): 240 s on 16 vCPUs (Intel Xeon)."]}